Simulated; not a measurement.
{"material": "F-43m InAs(110) on Fm-3m MgO(100)", "family": "junctions of semiconductors and insulators", "design": {"substrate": "MgO", "film": "InAs", "fit": 1}, "method": "One abrupt interface between two stoichiometric slabs in vacuum, at 0 K, with the film strained to the substrate. Indices are on the axes of each space group's standard setting. Each crystal was relaxed beforehand in r²SCAN+rVV10 in VASP. The learned potential PET-MAD ranked its faces and endings, and with D3 chose the arrangement, and but for magnetic metals and some other magnets set the film's thinning and inner displacements and each slab's far face, which DFT holds as they are. r²SCAN+rVV10 in our DFT code (PAW, 480 eV, dipole correction) relaxed up to 6 Å on each side of the interface, and the same atoms of each slab alone, for up to three pairs of endings. The values are those of the pair with the highest work of separation less the cost of its two cuts, which is the potential's less what the bare slabs gain in DFT. Band edges are those of the unstrained bulk crystals in HSE06, plus any spin–orbit shift from r²SCAN in VASP, lined up by the atoms' potentials in each slab's middle, and followed to the interface along any field there.", "check_against_measurements": {"summary": "The valence offsets were compared with published measurements on 103 pairs, whatever face was measured, and the conduction offsets on 40, many of them derived from measured gaps. They were 0.91 and 0.93 eV off (root mean square). Half of the valence offsets were within 0.38 eV, but 19 missed by over 1 eV, and the worst by 3.9 eV. Sorted afterwards, those with a face that is said to be made neutral by a partly filled plane, or with a warning of a field, did no better than predicting no change, and those with a gap of over 6 eV were about 1.2 eV off. The work and the dipole are unchecked. About a fifth of the library was added after this comparison: most of its magnets, ordered alloys and semimetals, every crystal of over 24 atoms, and those with Pr, Nd or a noble gas.", "properties": {"valence offset": {"bar": "missed, with a mean error in a change of 0.92 eV, against a bar of 0.35 and 1.76 for predicting no change", "least_change_taken_as_resolved": "0.95 eV"}, "conduction offset": {"bar": "missed, with a mean error in a change of 0.70 eV, against a bar of 0.35 and 1.42 for predicting no change", "least_change_taken_as_resolved": "0.95 eV"}}}, "known_limit": "Our DFT code often warns that a k-mesh, which is shifted off Γ, lacks the crystal's symmetry. For 107 bulk crystals with that warning, the HSE06 gaps were within 0.1 eV of VASP's. Its effect on the slabs is untested.", "warnings": ["Nothing tests how far the two crystals would react in time, or whether this interface could be grown. Other faces, endings or oxygen contents can give very different values."], "caution": "Some of these results are doubtful; see the notes after them.", "substrate": {"formula": "MgO", "space_group": "Fm-3m", "lattice_lengths_A": [4.185, 4.185, 4.185], "face": "(100)", "cells_in_the_ending": 1, "outer_planes_before_relaxing": "MgO, MgO at 2.1 Å", "on_the_relaxed_bare_face": "each element's outermost atom lies at a depth of 0.0 Å for O and 0.0 Å for Mg", "hse06_gap_eV": 6.69, "r2scan_rvv10_gap_without_spin_orbit_coupling_eV": 5.78, "spin_orbit_coupling_included": false, "bare_ionisation_energy_eV": 6.3, "bare_electron_affinity_eV": -0.39}, "film": {"formula": "InAs", "space_group": "F-43m", "lattice_lengths_A": [6.088, 6.088, 6.088], "face": "(110)", "cells_in_the_ending": 1, "outer_planes_before_relaxing": "InAs, InAs at 2.2 Å", "on_the_relaxed_bare_face": "each element's outermost atom lies at a depth of 0.0 Å for As and 0.7 Å for In", "note": "The lattice lengths are the unstrained crystal's, and the bare levels the strained film's.", "hse06_gap_eV": 0.29, "r2scan_rvv10_gap_without_spin_orbit_coupling_eV": 0.12, "spin_orbit_coupling_included": true, "bare_ionisation_energy_eV": 5.12, "bare_electron_affinity_eV": 4.83}, "fit": "2 cells of InAs(110) on 6 of MgO(100), with [001] along [011], in 52.5 Å² and 152 atoms; the film is strained by +3.1% and −2.8% in the plane and +0.5% along its normal", "values": {"valence_offset_eV": 1.42, "conduction_offset_eV": -4.99, "work_of_separation_J_per_m2": 0.31, "shortest_distance_across_A": 2.99, "interface_dipole_eV": 0.24, "alignment": "straddling (type I), with the lower conduction edge in InAs and the higher valence edge in InAs"}, "standard_errors": {}, "definitions": {"valence_offset_eV": "The film's valence edge less the substrate's.", "conduction_offset_eV": "The film's conduction edge less the substrate's.", "work_of_separation_J_per_m2": "The energy to part the interface into two relaxed slabs, with the film still strained.", "shortest_distance_across_A": "The shortest distance between an atom of the substrate and one of the film.", "interface_dipole_eV": "How far joining raises the film's levels against the substrate's, from where a common vacuum level puts them."}, "search": ["the learned potential PET-MAD, with D3's dispersion, relaxed 32 placings, and has a work of separation of 0.49 J/m² for this one", "MgO ends, before relaxing and in one cell of its face, in MgO, MgO at 2.1 Å", "InAs ends, before relaxing and in one cell of its face, in InAs, InAs at 2.2 Å"], "other_endings": [], "bonding": "shortest distance across 2.99 Å (As–Mg, the film's atom first); contacts within 1.17 times their covalent radii and 0.7 Å of both atoms' shortest: As–Mg 3.8 per nm² at 2.99–3.01 Å", "structure": {"cell_A": [[5.918, 0.0, 0.0], [0.0, 8.877, 0.0], [0.0, 0.0, 56.0]], "symbols": "Mg O Mg O Mg O Mg O Mg O Mg O Mg O Mg O Mg O Mg O Mg O Mg O Mg O Mg O Mg O Mg O Mg O Mg O Mg O Mg O Mg O Mg O Mg O Mg O Mg O Mg O Mg O Mg O Mg O Mg O Mg O Mg O Mg O Mg O Mg O Mg O Mg O Mg O Mg O Mg O Mg O Mg O Mg O Mg O Mg O Mg O Mg O Mg O Mg O Mg O Mg O Mg O Mg O Mg O In As In As In As In As In As In As In As In As In As In As In As In As In As In As In As In As In As In As In As In As In As In As", "substrate_atoms": 108, "positions_from_the_learned_potential_A": [[5.92, 8.88, 7.13], [1.48, 1.48, 7.11], [1.48, 1.48, 9.21], [5.92, 8.88, 9.23], [2.96, 2.96, 11.31], [1.48, 1.48, 11.33], [1.48, 1.48, 13.41], [0.0, 2.96, 13.41], [0.0, 0.0, 15.5], [1.48, 1.48, 15.5], [1.48, 1.48, 17.59], [2.96, 0.0, 17.59], [5.92, 8.87, 19.71], [1.48, 1.48, 19.67], [1.48, 1.47, 21.79], [5.92, 8.87, 21.77], [0.01, 0.02, 23.98], [1.5, 1.49, 23.84], [5.92, 2.96, 7.13], [1.48, 4.44, 7.11], [1.48, 4.44, 9.21], [5.92, 2.96, 9.23], [2.96, 5.92, 11.31], [1.48, 4.44, 11.33], [1.48, 4.44, 13.41], [0.0, 5.92, 13.41], [0.0, 2.96, 15.5], [1.48, 4.44, 15.5], [1.48, 4.44, 17.59], [2.96, 2.96, 17.59], [0.0, 2.96, 19.7], [1.48, 4.44, 19.67], [1.47, 4.44, 21.79], [0.0, 2.96, 21.75], [0.01, 2.96, 23.86], [1.5, 4.42, 23.85], [5.92, 5.92, 7.13], [1.48, 7.4, 7.11], [1.48, 7.4, 9.21], [5.92, 5.92, 9.23], [2.96, 8.88, 11.31], [1.48, 7.4, 11.33], [1.48, 7.4, 13.41], [0.0, 8.88, 13.41], [0.0, 5.92, 15.5], [1.48, 7.4, 15.5], [1.48, 7.4, 17.59], [2.96, 5.92, 17.59], [5.92, 5.92, 19.71], [1.48, 7.4, 19.67], [1.47, 7.4, 21.82], [0.0, 5.92, 21.77], [0.01, 5.9, 23.98], [1.49, 7.4, 23.9], [2.96, 8.88, 7.13], [4.44, 1.48, 7.11], [4.44, 1.48, 9.21], [2.96, 8.88, 9.23], [5.92, 2.96, 11.31], [4.44, 1.48, 11.33], [4.44, 1.48, 13.41], [2.96, 2.96, 13.41], [2.96, 0.0, 15.5], [4.44, 1.48, 15.5], [4.44, 1.48, 17.59], [5.92, 8.88, 17.59], [2.96, 8.87, 19.71], [4.44, 1.48, 19.67], [4.44, 1.47, 21.79], [2.96, 8.87, 21.76], [2.96, 0.01, 23.87], [4.43, 1.5, 23.85], [2.96, 2.96, 7.13], [4.44, 4.44, 7.11], [4.44, 4.44, 9.21], [2.96, 2.96, 9.23], [5.92, 5.92, 11.31], [4.44, 4.44, 11.33], [4.44, 4.44, 13.41], [2.96, 5.92, 13.41], [2.96, 2.96, 15.5], [4.44, 4.44, 15.5], [4.44, 4.44, 17.59], [5.92, 2.96, 17.59], [2.96, 2.96, 19.7], [4.44, 4.44, 19.67], [4.44, 4.44, 21.79], [2.96, 2.96, 21.74], [2.96, 2.96, 23.83], [4.43, 4.42, 23.85], [2.96, 5.92, 7.13], [4.44, 7.4, 7.11], [4.44, 7.4, 9.21], [2.96, 5.92, 9.23], [5.92, 8.88, 11.31], [4.44, 7.4, 11.33], [4.44, 7.4, 13.41], [2.96, 8.88, 13.41], [2.96, 5.92, 15.5], [4.44, 7.4, 15.5], [4.44, 7.4, 17.59], [5.92, 5.92, 17.59], [2.96, 5.92, 19.71], [4.44, 7.4, 19.67], [4.45, 7.4, 21.82], [2.96, 5.92, 21.76], [2.96, 5.91, 23.87], [4.43, 7.4, 23.92], [4.5, 2.92, 48.18], [5.75, 5.14, 48.89], [1.1, 5.14, 46.56], [2.55, 2.92, 46.45], [4.09, 2.91, 44.29], [5.55, 5.13, 44.34], [1.11, 5.13, 42.16], [2.56, 2.91, 42.16], [4.07, 7.35, 39.99], [5.52, 5.13, 39.99], [1.11, 5.13, 37.83], [2.56, 7.35, 37.83], [4.07, 2.91, 35.66], [5.52, 5.13, 35.66], [1.11, 5.13, 33.5], [2.56, 2.91, 33.5], [4.07, 2.92, 31.37], [5.54, 5.13, 31.31], [1.09, 5.15, 29.13], [2.55, 2.93, 29.17], [4.47, 2.93, 27.44], [5.7, 5.18, 26.82], [4.5, 7.36, 48.18], [5.75, 0.7, 48.89], [1.1, 0.7, 46.56], [2.55, 7.36, 46.45], [4.09, 7.35, 44.29], [5.55, 0.7, 44.34], [1.11, 0.69, 42.16], [2.56, 7.35, 42.16], [4.07, 2.91, 39.99], [5.52, 0.69, 39.99], [1.11, 0.69, 37.83], [2.56, 2.91, 37.83], [4.07, 7.35, 35.66], [5.52, 0.69, 35.66], [1.11, 0.69, 33.5], [2.56, 7.35, 33.5], [4.09, 7.36, 31.39], [5.54, 0.7, 31.31], [1.1, 0.7, 29.13], [2.54, 7.36, 29.22], [4.42, 7.37, 27.46], [5.71, 0.69, 26.82]], "relaxed_positions_A": [[5.92, 8.88, 7.13], [1.48, 1.48, 7.11], [1.48, 1.48, 9.21], [5.92, 8.88, 9.23], [2.96, 2.96, 11.31], [1.48, 1.48, 11.33], [1.48, 1.48, 13.41], [0.0, 2.96, 13.41], [0.0, 0.0, 15.5], [1.48, 1.48, 15.5], [1.48, 1.48, 17.59], [2.96, 0.0, 17.59], [5.92, 8.87, 19.7], [1.48, 1.48, 19.69], [1.48, 1.48, 21.79], [5.91, 8.87, 21.81], [0.01, 0.01, 23.94], [1.49, 1.49, 23.88], [5.92, 2.96, 7.13], [1.48, 4.44, 7.11], [1.48, 4.44, 9.21], [5.92, 2.96, 9.23], [2.96, 5.92, 11.31], [1.48, 4.44, 11.33], [1.48, 4.44, 13.41], [0.0, 5.92, 13.41], [0.0, 2.96, 15.5], [1.48, 4.44, 15.5], [1.48, 4.44, 17.59], [2.96, 2.96, 17.59], [-0.0, 2.96, 19.69], [1.48, 4.44, 19.69], [1.48, 4.44, 21.79], [-0.0, 2.96, 21.78], [0.01, 2.96, 23.87], [1.49, 4.43, 23.88], [5.92, 5.92, 7.13], [1.48, 7.4, 7.11], [1.48, 7.4, 9.21], [5.92, 5.92, 9.23], [2.96, 8.88, 11.31], [1.48, 7.4, 11.33], [1.48, 7.4, 13.41], [0.0, 8.88, 13.41], [0.0, 5.92, 15.5], [1.48, 7.4, 15.5], [1.48, 7.4, 17.59], [2.96, 5.92, 17.59], [5.92, 5.92, 19.7], [1.48, 7.4, 19.7], [1.47, 7.4, 21.82], [-0.01, 5.92, 21.81], [0.01, 5.9, 23.94], [1.48, 7.4, 23.93], [2.96, 8.88, 7.13], [4.44, 1.48, 7.11], [4.44, 1.48, 9.21], [2.96, 8.88, 9.23], [5.92, 2.96, 11.31], [4.44, 1.48, 11.33], [4.44, 1.48, 13.41], [2.96, 2.96, 13.41], [2.96, 0.0, 15.5], [4.44, 1.48, 15.5], [4.44, 1.48, 17.59], [5.92, 8.88, 17.59], [2.96, 8.87, 19.7], [4.44, 1.48, 19.69], [4.44, 1.48, 21.8], [2.96, 8.87, 21.8], [2.95, 0.01, 23.88], [4.43, 1.49, 23.91], [2.96, 2.96, 7.13], [4.44, 4.44, 7.11], [4.44, 4.44, 9.21], [2.96, 2.96, 9.23], [5.92, 5.92, 11.31], [4.44, 4.44, 11.33], [4.44, 4.44, 13.41], [2.96, 5.92, 13.41], [2.96, 2.96, 15.5], [4.44, 4.44, 15.5], [4.44, 4.44, 17.59], [5.92, 2.96, 17.59], [2.96, 2.96, 19.69], [4.44, 4.44, 19.69], [4.44, 4.44, 21.8], [2.96, 2.96, 21.77], [2.95, 2.96, 23.83], [4.43, 4.43, 23.9], [2.96, 5.92, 7.13], [4.44, 7.4, 7.11], [4.44, 7.4, 9.21], [2.96, 5.92, 9.23], [5.92, 8.88, 11.31], [4.44, 7.4, 11.33], [4.44, 7.4, 13.41], [2.96, 8.88, 13.41], [2.96, 5.92, 15.5], [4.44, 7.4, 15.5], [4.44, 7.4, 17.59], [5.92, 5.92, 17.59], [2.96, 5.92, 19.7], [4.44, 7.4, 19.7], [4.44, 7.4, 21.81], [2.96, 5.93, 21.8], [2.95, 5.9, 23.88], [4.42, 7.4, 24.01], [4.52, 2.93, 48.2], [5.76, 5.15, 48.91], [1.12, 5.15, 46.58], [2.57, 2.93, 46.47], [4.1, 2.93, 44.31], [5.57, 5.15, 44.36], [1.13, 5.14, 42.17], [2.58, 2.92, 42.17], [4.08, 7.36, 40.01], [5.54, 5.14, 40.01], [1.13, 5.14, 37.85], [2.58, 7.36, 37.85], [4.08, 2.92, 35.68], [5.54, 5.14, 35.68], [1.13, 5.14, 33.52], [2.58, 2.92, 33.52], [4.1, 2.92, 31.38], [5.56, 5.14, 31.34], [1.11, 5.17, 29.14], [2.55, 2.92, 29.22], [4.47, 2.92, 27.47], [5.75, 5.13, 26.83], [4.52, 7.37, 48.2], [5.76, 0.71, 48.91], [1.12, 0.71, 46.58], [2.57, 7.37, 46.47], [4.1, 7.37, 44.31], [5.57, 0.71, 44.36], [1.13, 0.7, 42.17], [2.58, 7.36, 42.17], [4.08, 2.92, 40.01], [5.54, 0.7, 40.01], [1.13, 0.7, 37.85], [2.58, 2.92, 37.85], [4.08, 7.36, 35.68], [5.54, 0.7, 35.68], [1.13, 0.7, 33.52], [2.58, 7.36, 33.52], [4.09, 7.36, 31.37], [5.56, 0.7, 31.34], [1.11, 0.68, 29.14], [2.59, 7.36, 29.18], [4.47, 7.36, 27.34], [5.75, 0.72, 26.84]], "largest_force_eV_per_A": 0.047}, "notes_on_the_results": {"warnings": ["r²SCAN all but closes InAs's gap, so its edges are less sure."]}, "run_times": ["structure search with the learned potential PET-MAD and D3 (152 atoms): 249 s on 16 vCPUs (Intel Xeon).", "r²SCAN+rVV10 potentials and edges of a bulk crystal in our DFT code, 2 runs (2 atoms): 4 to 6 s each on 16 vCPUs (AMD EPYC, Intel Xeon).", "HSE06 band edges of a bulk crystal in our DFT code, 2 runs (2 atoms): 4 to 6 s each on 16 vCPUs (AMD EPYC).", "r²SCAN+rVV10 relaxation of a slab in our DFT code, 3 runs (44 to 152 atoms): 59 to 962 s each on 16 vCPUs (AMD EPYC, Intel Xeon).", "r²SCAN+rVV10 single point of a slab in our DFT code, 3 runs (44 to 152 atoms): 45 to 307 s each on 16 vCPUs (AMD EPYC)."]}